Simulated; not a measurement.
{"formula": "Rb2ReH9", "space_group": "P-62m", "property": "elastic stiffness", "method": {"name": "r²SCAN, from the stresses under strains of about 1% with the atoms relaxed, at 0 K", "program": "dft", "known_error": "In our tests of r²SCAN on semiconductors and insulators without moments, the bulk modulus was typically 6% from the measured one (167 crystals), and the shear modulus 4%, mostly too high (57)."}, "notes": ["The constants are the independent ones, in Voigt's notation, with x along a and y in the plane of a and b.", "The first three moduli are a polycrystal's, as Hill's means of Reuss's and Voigt's bounds, and they give the sound speeds and the Debye temperature. The hydrostatic bulk modulus is a single crystal's, in the limit of zero pressure. The minimum conductivity is Cahill's estimate of what vibrations alone would carry in the same solid fully disordered, at high temperature, and isn't the crystal's.", "An elastically stable crystal can still have unstable vibrations.", "The values leave out spin–orbit coupling.", "The remaining notes are on the crystal's structure and ground state.", "The gap in r²SCAN is typically 20 to 30% too narrow, by our tests.", "With spin–orbit coupling a gap in r²SCAN is usually too narrow, so it needn't be nearer the real one than the gap without."], "values": {"bulk_modulus_GPa": 17.4, "shear_modulus_GPa": 7.4, "young_modulus_GPa": 19.5, "poisson_ratio": 0.31, "elastically_stable": true, "elastic_constants_GPa": {"C11": 28.0, "C12": 14.5, "C13": 11.8, "C33": 25.0, "C44": 8.1}, "density_g_per_cm3": 3.72, "hydrostatic_bulk_modulus_GPa": 17.3, "bulk_modulus_bounds_GPa": [17.3, 17.5], "shear_modulus_bounds_GPa": [7.4, 7.4], "universal_anisotropy_index": 0.03, "bulk_over_shear_modulus": 2.34, "young_moduli_along_x_y_z_GPa": [18.9, 18.9, 18.4], "linear_compressibilities_along_x_y_z_per_TPa": [16.8, 16.8, 24.1], "longitudinal_sound_speed_km_per_s": 2.71, "transverse_sound_speed_km_per_s": 1.41, "mean_sound_speed_km_per_s": 1.58, "debye_temperature_K": 197, "minimum_lattice_thermal_conductivity_W_per_m_K": 0.54}, "structure": {"cell": {"a": 9.926, "c": 5.744}, "sites": [["Rb", "3f", 0.4094, 0, 0], ["Rb", "3g", 0.7378, 0, 0.5], ["Re", "1a", 0, 0, 0], ["Re", "2d", "1/3", "2/3", 0.5], ["H", "3f", 0.8313, 0, 0], ["H", "6i", 0.1216, 0, 0.2071], ["H", "6k", 0.1498, 0.519, 0.5], ["H", "12l", 0.2291, 0.6924, 0.2873]], "relaxed_in": "r²SCAN", "starting_structure": "a guess, made by putting other elements into another crystal's structure, and relaxing or resizing it with learned potentials"}, "ground_state": {"method": "r²SCAN", "program": "dft", "energy_above_hull_meV_per_atom": 0, "magnetic_order": "none"}, "run_times": {"this_property": ["r²SCAN relaxation in a fixed cell for the elastic constants, 5 runs (36 atoms, 45 k-points): from 12 s (1 step) to 44 s (5 steps) on 16 vCPUs (Intel Xeon), summing to 2.2 min."]}}